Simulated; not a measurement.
{"material": "C2/m Pt₃Si(10-1) on P6₃/mmc LaSeF(10-10)", "family": "metals on semiconductors and insulators", "design": {"substrate": "LaSeF", "film": "Pt3Si", "fit": 1}, "method": "One abrupt interface between two stoichiometric slabs in vacuum, at 0 K, with the film strained to the substrate. Indices are on the axes of each space group's standard setting. Each crystal was relaxed beforehand in r²SCAN+rVV10 in VASP. The learned potential PET-MAD ranked its faces and endings, and with D3 chose the arrangement, and but for magnetic metals and some other magnets set the film's thinning and inner displacements and each slab's far face, which DFT holds as they are. r²SCAN+rVV10 in our DFT code (PAW, 480 eV, dipole correction) relaxed up to 6 Å on each side of the interface, and the same atoms of each slab alone, for up to three pairs of endings. The values are those of the pair with the highest work of separation less the cost of its two cuts, which is the potential's less what the bare slabs gain in DFT. Band edges are those of the unstrained bulk crystals in HSE06, plus any spin–orbit shift from r²SCAN in VASP, lined up by the atoms' potentials in each slab's middle, and followed to the interface along any field there.", "check_against_measurements": {"summary": "The barriers were compared with published measurements on 249 pairs, whatever face was measured and with a pair's two barriers related by its measured gap, and were 0.45 eV off for electrons and 0.53 for holes (root mean square), with the largest misses on wide gaps. Their differences between two substrates under one metal beat predicting none, though for electrons only narrowly without the gaps of over 5 eV, but those between two metals on one substrate didn't: they were 0.44 eV off against 0.38, though 70% of those measured at 0.2 eV or more had the right sign. The works were compared with those of 62 pairs, mostly from liquid drops on ceramics or glass and then raised by 28% (the median by which the solid metals' calculated surface energies exceed their liquids' measured surface tensions), and were 0.76 J/m² too high on average, most of all on nitrides, SiC and diamond, and their differences were worse than predicting none (1.04 against 0.54 J/m²). The dipole is unchecked. Where two metals' barriers were calculated to differ by 0.65 eV or more, the measured difference was typically a third of that, so a ranking of metals is the calculation's, and may not hold in real contacts. The 25 electron barriers that were calculated at 0.6 eV or less, with 1.5 eV or more for holes, were 0.5 eV too low on average. About a fifth of the library was added after this comparison: most of its magnets, ordered alloys and semimetals, every crystal of over 24 atoms, and those with Pr, Nd or a noble gas. Eleven electron barriers with those metals, seven of them Cr's, were then 0.77 eV off, or 0.43 without Cr on BN, which was 2.2 eV too low. Three more were stopped unfinished.", "properties": {"electron barrier": {"bar": "missed, with an error in a change of substrate of 0.63 eV, against a bar of 0.40 and 1.31 for predicting no change", "least_change_taken_as_resolved": "0.65 eV"}, "hole barrier": {"bar": "missed, with an error in a change of substrate of 0.80 eV, against a bar of 0.40 and 1.71 for predicting no change", "least_change_taken_as_resolved": "0.8 eV"}}, "failed": {"a barrier's change between two metals on one substrate": "an error of 0.44 eV, against a bar of 0.40 and 0.38 for predicting no change", "work of separation": "an error in a change of 1.04 J/m², against a bar of 0.45 and 0.54 for predicting no change"}}, "known_limit": "Against measurements of liquid metals on crystals with a gap, this method's works of separation did worse than predicting no change. They are those of ideal, clean faces, and can be many times the measured ones, above all on diamond, SiC and nitrides.", "warnings": ["Nothing tests how far the two crystals would react in time, or whether this interface could be grown. Other faces, endings or oxygen contents can give very different values."], "substrate": {"formula": "LaSeF", "space_group": "P6_3/mmc", "lattice_lengths_A": [4.205, 4.205, 8.193], "face": "(10-10)", "cells_in_the_ending": 1, "outer_planes_before_relaxing": "F, La at 1.2 Å, Se₂ at 2.4 Å", "on_the_relaxed_bare_face": "each element's outermost atom lies at a depth of 0.0 Å for F, 1.2 Å for La and 2.4 Å for Se", "hse06_gap_eV": 2.45, "r2scan_rvv10_gap_without_spin_orbit_coupling_eV": 2.08, "spin_orbit_coupling_included": true, "bare_ionisation_energy_eV": 5.4, "bare_electron_affinity_eV": 2.96}, "film": {"formula": "Pt3Si", "space_group": "C2/m", "lattice_lengths_A": [7.682, 7.844, 5.382], "face": "(10-1)", "cells_in_the_ending": 1, "outer_planes_before_relaxing": "Si, Pt at 0.3 Å, Pt₄ at 1.1 Å, Pt at 1.9 Å", "on_the_relaxed_bare_face": "each element's outermost atom lies at a depth of 0.0 Å for Si and 0.3 Å for Pt", "note": "The lattice lengths are the unstrained crystal's, and the bare levels the strained film's.", "bare_work_function_eV": 5.31}, "fit": "3 cells of Pt₃Si(10-1) on 4 of LaSeF(10-10), with [010] along [0001], in 137.8 Å² and 240 atoms; the film is strained by +4.5% and −0.2% in the plane and −1.6% along its normal", "values": {"electron_barrier_eV": 1.32, "hole_barrier_eV": 1.12, "work_of_separation_J_per_m2": 0.45, "shortest_distance_across_A": 2.26, "interface_dipole_eV": 1.03}, "standard_errors": {}, "definitions": {"electron_barrier_eV": "The substrate's conduction edge less the Fermi level.", "hole_barrier_eV": "The Fermi level less the substrate's valence edge.", "work_of_separation_J_per_m2": "The energy to part the interface into two relaxed slabs, with the film still strained.", "shortest_distance_across_A": "The shortest distance between an atom of the substrate and one of the film.", "interface_dipole_eV": "How far joining raises the film's levels against the substrate's, from where a common vacuum level puts them."}, "search": ["the learned potential PET-MAD, with D3's dispersion, relaxed 32 placings, and has a work of separation of 0.58 J/m² for this one", "LaSeF ends, before relaxing and in one cell of its face, in F, La at 1.2 Å, Se₂ at 2.4 Å", "Pt₃Si ends, before relaxing and in one cell of its face, in Si, Pt at 0.3 Å, Pt₄ at 1.1 Å, Pt at 1.9 Å"], "other_endings": [], "bonding": "shortest distance across 2.26 Å (Pt–F, the film's atom first); contacts within 1.17 times their covalent radii and 0.7 Å of both atoms' shortest: Si–Se 0.7 per nm² at 2.39 Å, Pt–La 2.2 per nm² at 3.09–3.56 Å", "structure": {"cell_A": [[0.0, 8.193, 0.0], [-16.821, 0.0, 0.0], [0.0, 0.0, 46.08]], "symbols": "F La Se Se La F La F Se Se La F La F Se Se La F La F Se Se La F La F Se Se La F F La Se Se La F La F Se Se La F La F Se Se La F La F Se Se La F La F Se Se La F F La Se Se La F La F Se Se La F La F Se Se La F La F Se Se La F La F Se Se La F F La Se Se La F La F Se Se La F La F Se Se La F La F Se Se La F La F Se Se La F Si Pt Pt Pt Pt Pt Pt Si Si Pt Pt Pt Pt Pt Pt Si Si Pt Pt Pt Pt Pt Pt Si Si Pt Pt Pt Pt Pt Pt Si Si Pt Pt Pt Pt Pt Pt Si Si Pt Pt Pt Pt Pt Pt Si Si Pt Pt Pt Pt Pt Pt Si Si Pt Pt Pt Pt Pt Pt Si Si Pt Pt Pt Pt Pt Pt Si Si Pt Pt Pt Pt Pt Pt Si Si Pt Pt Pt Pt Pt Pt Si Si Pt Pt Pt Pt Pt Pt Si Si Pt Pt Pt Pt Pt Pt Si Si Pt Pt Pt Pt Pt Pt Si Si Pt Pt Pt Pt Pt Pt Si", "substrate_atoms": 120, "positions_from_the_learned_potential_A": [[-8.41, 2.05, 6.7], [-10.51, 2.05, 7.91], [-8.41, 8.16, 9.07], [-8.41, 4.13, 9.07], [-10.51, 6.14, 10.26], [-10.51, 2.05, 10.27], [-12.61, 2.05, 11.48], [-12.61, 6.14, 11.5], [-10.52, 8.19, 12.7], [-10.52, 4.1, 12.7], [-8.41, 6.14, 13.92], [-8.41, 2.05, 13.92], [-10.51, 2.05, 15.13], [-10.51, 6.14, 15.13], [-8.41, 0.0, 16.35], [-8.41, 4.1, 16.35], [-10.51, 6.14, 17.56], [-10.51, 2.05, 17.56], [-12.62, 2.05, 18.77], [-12.62, 6.14, 18.77], [-10.54, 0.01, 19.98], [-10.55, 4.11, 19.98], [-8.43, 6.15, 21.21], [-8.42, 2.05, 21.14], [-10.49, 2.09, 22.44], [-10.55, 6.19, 22.4], [-12.6, 0.14, 23.73], [-12.69, 4.14, 23.54], [-10.55, 6.22, 24.81], [-12.52, 5.99, 25.94], [-4.21, 2.05, 6.7], [-6.31, 2.05, 7.91], [-4.2, 8.16, 9.07], [-4.2, 4.13, 9.07], [-6.31, 6.14, 10.26], [-6.31, 2.05, 10.27], [-8.41, 2.05, 11.48], [-8.41, 6.14, 11.5], [-6.31, 8.19, 12.7], [-6.31, 4.1, 12.7], [-4.21, 6.14, 13.92], [-4.21, 2.05, 13.92], [-6.31, 2.05, 15.13], [-6.31, 6.14, 15.13], [-4.21, 0.0, 16.35], [-4.21, 4.1, 16.35], [-6.31, 6.14, 17.56], [-6.31, 2.05, 17.56], [-8.41, 2.05, 18.77], [-8.41, 6.14, 18.77], [-6.31, 0.01, 19.96], [-6.3, 4.1, 19.97], [-4.16, 6.21, 21.23], [-4.2, 2.0, 21.14], [-6.31, 2.08, 22.41], [-6.29, 6.17, 22.37], [-8.41, 0.08, 23.54], [-8.42, 4.06, 23.52], [-6.28, 6.22, 24.74], [-8.38, 6.11, 25.64], [-16.82, 2.05, 6.7], [-2.1, 2.05, 7.91], [-16.82, 8.16, 9.07], [-16.82, 4.13, 9.07], [-2.1, 6.14, 10.26], [-2.1, 2.05, 10.27], [-4.2, 2.05, 11.48], [-4.2, 6.14, 11.5], [-2.11, 8.19, 12.7], [-2.11, 4.1, 12.7], [-0.0, 6.14, 13.92], [-0.0, 2.05, 13.92], [-2.1, 2.05, 15.13], [-2.1, 6.14, 15.13], [-0.0, 0.0, 16.35], [-0.0, 4.1, 16.35], [-2.1, 6.14, 17.56], [-2.1, 2.05, 17.56], [-4.21, 2.05, 18.77], [-4.21, 6.14, 18.77], [-2.09, 0.0, 19.95], [-2.07, 4.09, 20.0], [-16.82, 6.08, 21.17], [-16.81, 1.83, 21.31], [-2.15, 2.1, 22.47], [-1.96, 6.41, 22.5], [-4.25, 0.09, 23.65], [-4.15, 4.08, 23.44], [-2.03, 6.11, 24.9], [-4.23, 5.87, 25.68], [-12.62, 2.05, 6.7], [-14.72, 2.05, 7.91], [-12.62, 8.16, 9.07], [-12.62, 4.13, 9.07], [-14.72, 6.14, 10.26], [-14.72, 2.05, 10.27], [-16.82, 2.05, 11.48], [-16.82, 6.14, 11.5], [-14.72, 8.19, 12.7], [-14.72, 4.1, 12.7], [-12.62, 6.14, 13.92], [-12.62, 2.05, 13.92], [-14.72, 2.05, 15.13], [-14.72, 6.14, 15.13], [-12.62, 0.0, 16.35], [-12.62, 4.1, 16.35], [-14.72, 6.14, 17.56], [-14.72, 2.05, 17.56], [-16.82, 2.05, 18.77], [-16.82, 6.14, 18.77], [-14.72, 0.01, 19.96], [-14.74, 4.09, 20.03], [-12.66, 6.23, 21.24], [-12.63, 2.05, 21.2], [-14.7, 2.14, 22.49], [-14.86, 6.46, 22.52], [-0.18, 0.52, 24.46], [-0.01, 4.09, 23.47], [-14.6, 6.17, 24.95], [-16.75, 5.87, 25.81], [-3.18, 1.05, 39.38], [-5.87, 5.15, 39.07], [-7.18, 2.61, 38.6], [-7.18, 7.68, 38.6], [-4.4, 7.39, 38.61], [-4.4, 2.9, 38.61], [-2.84, 5.15, 37.79], [-5.62, 1.05, 37.66], [-6.16, 5.15, 36.88], [-3.25, 1.05, 36.67], [-4.5, 6.64, 35.94], [-4.5, 3.65, 35.94], [-7.32, 3.28, 35.92], [-7.32, 7.02, 35.93], [-5.73, 1.05, 35.28], [-2.92, 5.15, 34.92], [-3.34, 1.05, 34.36], [-6.14, 5.15, 34.06], [-7.37, 2.56, 33.31], [-7.37, 7.73, 33.31], [-4.57, 7.39, 33.31], [-4.57, 2.9, 33.31], [-3.0, 5.15, 32.56], [-5.77, 1.05, 32.3], [-6.22, 5.14, 31.69], [-3.39, 1.04, 31.31], [-4.64, 6.66, 30.7], [-4.65, 3.61, 30.68], [-7.43, 3.27, 30.7], [-7.43, 7.02, 30.7], [-5.91, 1.06, 29.98], [-2.97, 5.12, 29.83], [-3.53, 1.1, 28.94], [-6.28, 5.17, 28.86], [-2.01, 2.59, 27.9], [-1.99, 7.7, 27.96], [-4.81, 7.46, 28.07], [-4.81, 2.92, 27.99], [-3.38, 5.18, 27.65], [-6.01, 1.09, 27.19], [-8.79, 1.05, 39.38], [-11.47, 5.15, 39.07], [-12.79, 2.61, 38.6], [-12.79, 7.68, 38.6], [-10.0, 7.39, 38.61], [-10.0, 2.9, 38.61], [-8.45, 5.15, 37.79], [-11.23, 1.05, 37.66], [-11.77, 5.15, 36.88], [-8.86, 1.05, 36.67], [-10.11, 6.64, 35.94], [-10.11, 3.65, 35.94], [-12.93, 3.28, 35.92], [-12.93, 7.02, 35.93], [-11.34, 1.05, 35.28], [-8.52, 5.15, 34.92], [-8.95, 1.05, 34.36], [-11.75, 5.15, 34.06], [-12.98, 2.56, 33.31], [-12.98, 7.73, 33.31], [-10.18, 7.39, 33.31], [-10.18, 2.9, 33.31], [-8.61, 5.15, 32.56], [-11.38, 1.05, 32.31], [-11.84, 5.17, 31.68], [-9.0, 1.05, 31.35], [-10.26, 6.7, 30.69], [-10.27, 3.61, 30.71], [-13.04, 3.27, 30.7], [-13.04, 7.06, 30.7], [-11.52, 1.08, 29.99], [-8.63, 5.13, 29.84], [-9.19, 1.12, 28.97], [-11.83, 5.19, 28.89], [-7.62, 2.65, 28.01], [-7.61, 7.76, 28.07], [-10.42, 7.47, 27.99], [-10.42, 2.95, 27.99], [-8.86, 5.2, 27.65], [-11.71, 1.13, 27.27], [-14.4, 1.05, 39.38], [-0.26, 5.15, 39.07], [-1.57, 2.61, 38.6], [-1.57, 7.68, 38.6], [-15.61, 7.39, 38.61], [-15.61, 2.9, 38.61], [-14.06, 5.15, 37.79], [-0.02, 1.05, 37.66], [-0.56, 5.15, 36.88], [-14.46, 1.05, 36.67], [-15.72, 6.64, 35.94], [-15.72, 3.65, 35.94], [-1.72, 3.28, 35.92], [-1.72, 7.02, 35.93], [-0.12, 1.05, 35.28], [-14.13, 5.15, 34.92], [-14.56, 1.05, 34.36], [-0.54, 5.15, 34.06], [-1.77, 2.56, 33.31], [-1.77, 7.73, 33.31], [-15.79, 7.39, 33.31], [-15.79, 2.9, 33.31], [-14.22, 5.15, 32.56], [-0.18, 1.05, 32.29], [-0.6, 5.12, 31.69], [-14.64, 1.06, 31.33], [-15.84, 6.61, 30.66], [-15.84, 3.66, 30.63], [-1.79, 3.25, 30.69], [-1.8, 7.0, 30.7], [-0.34, 1.03, 29.99], [-14.07, 5.17, 29.71], [-14.61, 1.07, 28.98], [-0.76, 5.14, 28.8], [-13.27, 2.78, 27.98], [-13.24, 7.63, 27.98], [-16.0, 7.62, 27.96], [-16.06, 2.61, 27.9], [-15.07, 5.09, 27.72], [-0.57, 1.01, 26.78]], "relaxed_positions_A": [[-8.41, 2.05, 6.7], [-10.51, 2.05, 7.91], [-8.41, 8.16, 9.07], [-8.41, 4.13, 9.07], [-10.51, 6.14, 10.26], [-10.51, 2.05, 10.27], [-12.61, 2.05, 11.48], [-12.61, 6.14, 11.5], [-10.52, 8.19, 12.7], [-10.52, 4.1, 12.7], [-8.41, 6.14, 13.92], [-8.41, 2.05, 13.92], [-10.51, 2.05, 15.13], [-10.51, 6.14, 15.13], [-8.41, 0.0, 16.35], [-8.41, 4.1, 16.35], [-10.51, 6.14, 17.56], [-10.51, 2.05, 17.56], [-12.62, 2.05, 18.77], [-12.62, 6.14, 18.77], [-10.54, 0.01, 19.98], [-10.54, 4.11, 19.99], [-8.43, 6.15, 21.19], [-8.42, 2.04, 21.15], [-10.5, 2.08, 22.4], [-10.55, 6.19, 22.4], [-12.62, 0.12, 23.71], [-12.67, 4.12, 23.56], [-10.53, 6.2, 24.77], [-12.51, 6.04, 25.94], [-4.21, 2.05, 6.7], [-6.31, 2.05, 7.91], [-4.2, 8.16, 9.07], [-4.2, 4.13, 9.07], [-6.31, 6.14, 10.26], [-6.31, 2.05, 10.27], [-8.41, 2.05, 11.48], [-8.41, 6.14, 11.5], [-6.31, 8.19, 12.7], [-6.31, 4.1, 12.7], [-4.21, 6.14, 13.92], [-4.21, 2.05, 13.92], [-6.31, 2.05, 15.13], [-6.31, 6.14, 15.13], [-4.21, 0.0, 16.35], [-4.21, 4.1, 16.35], [-6.31, 6.14, 17.56], [-6.31, 2.05, 17.56], [-8.41, 2.05, 18.77], [-8.41, 6.14, 18.77], [-6.3, 0.01, 19.97], [-6.29, 4.1, 19.98], [-4.16, 6.2, 21.21], [-4.2, 2.01, 21.16], [-6.32, 2.05, 22.39], [-6.3, 6.16, 22.36], [-8.42, 0.07, 23.59], [-8.42, 4.05, 23.56], [-6.3, 6.15, 24.68], [-8.38, 6.08, 25.71], [-16.82, 2.05, 6.7], [-2.1, 2.05, 7.91], [-16.82, 8.16, 9.07], [-16.82, 4.13, 9.07], [-2.1, 6.14, 10.26], [-2.1, 2.05, 10.27], [-4.2, 2.05, 11.48], [-4.2, 6.14, 11.5], [-2.11, 8.19, 12.7], [-2.11, 4.1, 12.7], [0.0, 6.14, 13.92], [0.0, 2.05, 13.92], [-2.1, 2.05, 15.13], [-2.1, 6.14, 15.13], [0.0, 0.0, 16.35], [0.0, 4.1, 16.35], [-2.1, 6.14, 17.56], [-2.1, 2.05, 17.56], [-4.21, 2.05, 18.77], [-4.21, 6.14, 18.77], [-2.08, 0.01, 19.97], [-2.07, 4.09, 20.01], [-16.82, 6.09, 21.16], [-16.81, 1.84, 21.33], [-2.15, 2.1, 22.45], [-1.96, 6.39, 22.5], [-4.23, 0.07, 23.67], [-4.16, 4.07, 23.49], [-2.06, 6.1, 24.87], [-4.24, 5.91, 25.74], [-12.62, 2.05, 6.7], [-14.72, 2.05, 7.91], [-12.62, 8.16, 9.07], [-12.62, 4.13, 9.07], [-14.72, 6.14, 10.26], [-14.72, 2.05, 10.27], [-16.82, 2.05, 11.48], [-16.82, 6.14, 11.5], [-14.72, 8.19, 12.7], [-14.72, 4.1, 12.7], [-12.62, 6.14, 13.92], [-12.62, 2.05, 13.92], [-14.72, 2.05, 15.13], [-14.72, 6.14, 15.13], [-12.62, 0.0, 16.35], [-12.62, 4.1, 16.35], [-14.72, 6.14, 17.56], [-14.72, 2.05, 17.56], [-16.82, 2.05, 18.77], [-16.82, 6.14, 18.77], [-14.72, 0.02, 19.97], [-14.74, 4.1, 20.03], [-12.66, 6.21, 21.22], [-12.63, 2.05, 21.19], [-14.69, 2.13, 22.46], [-14.86, 6.43, 22.52], [-0.19, 0.53, 24.51], [0.01, 4.11, 23.49], [-14.6, 6.15, 24.91], [-16.76, 5.89, 25.84], [-3.14, 1.05, 39.45], [-5.82, 5.15, 39.14], [-7.13, 2.61, 38.67], [-7.13, 7.68, 38.68], [-4.35, 7.39, 38.69], [-4.35, 2.91, 38.69], [-2.8, 5.15, 37.86], [-5.58, 1.05, 37.74], [-6.12, 5.15, 36.96], [-3.2, 1.05, 36.74], [-4.45, 6.64, 36.02], [-4.45, 3.65, 36.02], [-7.27, 3.28, 36.0], [-7.28, 7.02, 36.0], [-5.68, 1.05, 35.36], [-2.87, 5.15, 34.99], [-3.3, 1.05, 34.43], [-6.1, 5.15, 34.13], [-7.33, 2.56, 33.38], [-7.33, 7.73, 33.38], [-4.52, 7.39, 33.38], [-4.52, 2.9, 33.38], [-2.96, 5.15, 32.63], [-5.71, 1.05, 32.39], [-6.2, 5.15, 31.77], [-3.35, 1.03, 31.41], [-4.61, 6.63, 30.77], [-4.63, 3.65, 30.77], [-7.41, 3.27, 30.78], [-7.4, 7.03, 30.77], [-5.91, 1.08, 30.08], [-2.94, 5.12, 29.92], [-3.51, 1.11, 29.05], [-6.28, 5.17, 28.86], [-2.01, 2.59, 27.97], [-1.99, 7.71, 28.05], [-4.8, 7.48, 28.17], [-4.79, 2.91, 28.11], [-3.41, 5.2, 27.75], [-6.02, 1.1, 27.28], [-8.74, 1.05, 39.45], [-11.43, 5.15, 39.14], [-12.74, 2.61, 38.67], [-12.74, 7.68, 38.68], [-9.96, 7.39, 38.69], [-9.96, 2.91, 38.69], [-8.4, 5.15, 37.86], [-11.18, 1.05, 37.74], [-11.72, 5.15, 36.96], [-8.81, 1.05, 36.74], [-10.06, 6.64, 36.02], [-10.06, 3.65, 36.02], [-12.88, 3.28, 36.0], [-12.88, 7.02, 36.0], [-11.29, 1.05, 35.36], [-8.48, 5.15, 34.99], [-8.9, 1.05, 34.43], [-11.7, 5.15, 34.13], [-12.93, 2.56, 33.38], [-12.93, 7.73, 33.38], [-10.13, 7.39, 33.38], [-10.13, 2.9, 33.38], [-8.56, 5.15, 32.63], [-11.33, 1.05, 32.4], [-11.81, 5.16, 31.77], [-8.99, 1.05, 31.43], [-10.24, 6.67, 30.76], [-10.25, 3.63, 30.77], [-13.03, 3.27, 30.77], [-13.02, 7.05, 30.77], [-11.54, 1.08, 30.07], [-8.59, 5.14, 29.93], [-9.21, 1.13, 29.06], [-11.87, 5.18, 28.95], [-7.62, 2.65, 28.11], [-7.61, 7.78, 28.17], [-10.42, 7.45, 28.1], [-10.41, 2.97, 28.08], [-8.87, 5.21, 27.74], [-11.69, 1.12, 27.36], [-14.35, 1.05, 39.45], [-0.21, 5.15, 39.14], [-1.53, 2.61, 38.67], [-1.53, 7.68, 38.68], [-15.56, 7.39, 38.69], [-15.56, 2.91, 38.69], [-14.01, 5.15, 37.86], [0.03, 1.05, 37.74], [-0.51, 5.15, 36.96], [-14.42, 1.05, 36.74], [-15.67, 6.64, 36.02], [-15.67, 3.65, 36.02], [-1.67, 3.28, 36.0], [-1.67, 7.02, 36.0], [-0.08, 1.05, 35.36], [-14.08, 5.15, 34.99], [-14.51, 1.05, 34.43], [-0.49, 5.15, 34.13], [-1.72, 2.56, 33.38], [-1.72, 7.73, 33.38], [-15.74, 7.39, 33.38], [-15.74, 2.9, 33.38], [-14.17, 5.15, 32.63], [-0.12, 1.05, 32.37], [-0.57, 5.11, 31.78], [-14.6, 1.06, 31.44], [-15.83, 6.59, 30.74], [-15.82, 3.66, 30.7], [-1.77, 3.24, 30.75], [-1.76, 6.99, 30.77], [-0.33, 1.03, 30.08], [-14.09, 5.16, 29.82], [-14.74, 1.08, 29.09], [-0.76, 5.13, 28.81], [-13.3, 2.71, 28.09], [-13.28, 7.68, 28.11], [-16.06, 7.57, 28.05], [-16.1, 2.68, 27.98], [-15.0, 5.1, 27.78], [-0.54, 1.0, 26.83]], "largest_force_eV_per_A": 0.051}, "run_times": ["structure search with the learned potential PET-MAD and D3 (240 atoms): 570 s on 16 vCPUs (AMD EPYC).", "r²SCAN+rVV10 potentials and edges of a bulk crystal in our DFT code (6 atoms): 6 s on 16 vCPUs (AMD EPYC).", "HSE06 band edges of a bulk crystal in our DFT code (6 atoms): 10 s on 16 vCPUs (AMD EPYC).", "r²SCAN+rVV10 relaxation of a slab in our DFT code, 3 runs (120 to 240 atoms): 129 to 2,256 s each on 16 vCPUs (AMD EPYC, Intel Xeon).", "r²SCAN+rVV10 single point of a slab in our DFT code (240 atoms): 476 s on 60 vCPUs (Intel Xeon).", "r²SCAN+rVV10 single point of a slab in our DFT code, 2 runs (120 atoms): 65 to 181 s each on 16 vCPUs (AMD EPYC, Intel Xeon)."]}